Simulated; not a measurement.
{"material": "amorphous Si₃₀Al₂₈Y₂₆Ta₁₆ oxide", "family": "silicate, aluminate and oxynitride glasses", "design": {"Al": 28, "Mg": 0, "Sr": 0, "La": 0, "Y": 26, "Sc": 0, "Ta": 16, "Ti": 0, "nitrogen": 0}, "nominal_atomic_percent": {"Si": 10.68, "Al": 9.96, "Y": 9.25, "Ta": 5.69, "O": 64.41}, "method": "One small cell of this glass, which a learned potential quenched from the melt. r²SCAN in the DFT code relaxed the atoms without spin, in a cell whose volume the potential had set, and HSE06 was run on the result. A gap lies between a cell's highest filled and lowest empty levels at Γ, so tail and defect states count. The formation energy is from the elements' crystals and O₂ and N₂ molecules, with no correction. The quench is many orders of magnitude faster than any real melt's, and the glass has no hydrogen or pores, so a deposited film may be denser or lighter. This composition may crystallise or unmix when it is really melted.", "check_against_measurements": "None of these values has been checked against measurements.", "atoms_in_the_cell": {"Al": 8, "O": 53, "Si": 9, "Ta": 5, "Y": 7}, "shows_crystalline_order": false, "formation_energy_ev_per_atom": -3.188, "r2scan_gap_ev": 3.977, "hse06_gap_ev": 5.105, "relaxation": {"converged": true, "steps": 6, "energy_change_ev": -0.179, "largest_force_left_ev_per_angstrom": 0.071}, "structure_from_the_learned_potential": {"cubic_cell_side_angstrom": 10.327, "positions_angstrom": {"Al": [[4.252, 4.23, 8.3], [0.223, 7.735, 5.266], [9.933, 1.759, 2.104], [5.518, 0.101, 9.732], [9.631, 2.731, 7.217], [3.189, 6.361, 4.215], [1.066, 4.398, 2.951], [5.406, 5.157, 5.656]], "O": [[5.365, 9.475, 2.914], [8.476, 2.457, 2.802], [1.36, 6.169, 7.612], [8.093, 4.881, 3.823], [4.13, 6.422, 0.659], [3.252, 0.794, 2.781], [2.334, 1.013, 9.044], [8.915, 9.103, 1.647], [6.108, 4.47, 1.72], [0.585, 5.794, 1.982], [7.285, 0.167, 9.841], [2.002, 7.412, 5.307], [1.424, 0.298, 0.951], [8.269, 2.094, 8.257], [3.626, 5.596, 5.895], [5.79, 0.205, 5.737], [2.737, 5.074, 3.008], [9.556, 6.521, 9.168], [5.005, 6.543, 4.232], [0.297, 4.372, 4.495], [1.625, 8.115, 0.594], [9.434, 6.416, 5.728], [4.365, 8.626, 6.599], [0.037, 0.658, 3.551], [5.599, 3.991, 7.191], [6.978, 2.699, 0.071], [8.26, 9.639, 4.324], [6.955, 7.649, 8.371], [8.621, 3.956, 6.224], [0.053, 9.424, 5.763], [6.632, 6.307, 6.181], [2.952, 3.221, 7.814], [8.836, 1.415, 5.812], [5.786, 1.84, 2.958], [4.146, 6.107, 8.329], [1.027, 2.872, 2.056], [7.409, 7.567, 3.36], [10.189, 8.006, 3.556], [6.01, 3.677, 4.779], [10.089, 9.56, 9.016], [1.663, 5.326, 9.987], [4.743, 0.846, 0.798], [3.175, 0.783, 6.546], [4.777, 8.84, 9.713], [6.711, 7.356, 0.608], [6.477, 5.163, 9.481], [0.813, 1.916, 7.048], [9.384, 1.591, 0.421], [5.215, 0.689, 8.105], [4.488, 3.6, 9.999], [2.383, 8.534, 8.275], [2.944, 7.603, 2.817], [10.037, 4.174, 8.329]], "Si": [[4.85, 0.604, 2.469], [0.488, 5.506, 8.844], [8.676, 8.526, 3.107], [9.21, 4.936, 4.992], [6.006, 3.974, 0.164], [2.312, 1.787, 7.548], [4.555, 10.274, 6.78], [8.082, 1.625, 9.829], [9.523, 0.228, 4.949]], "Ta": [[2.208, 6.405, 1.241], [1.453, 9.601, 9.587], [5.499, 7.125, 9.49], [2.905, 7.111, 7.093], [6.936, 3.422, 3.119]], "Y": [[2.75, 2.058, 0.809], [7.958, 5.628, 7.746], [1.649, 9.47, 2.766], [8.495, 8.416, 9.981], [6.375, 8.277, 5.224], [6.727, 2.147, 6.45], [5.395, 7.395, 2.3]]}}, "structure_relaxed_by_dft": {"cubic_cell_side_angstrom": 10.327, "positions_angstrom": {"Al": [[4.274, 4.22, 8.297], [0.215, 7.734, 5.256], [9.916, 1.775, 2.12], [5.512, 0.111, 9.715], [9.643, 2.741, 7.227], [3.2, 6.343, 4.205], [1.068, 4.396, 2.953], [5.437, 5.149, 5.66]], "O": [[5.353, 9.474, 2.94], [8.47, 2.479, 2.838], [1.384, 6.11, 7.591], [8.084, 4.885, 3.828], [4.133, 6.458, 0.639], [3.274, 0.832, 2.793], [2.342, 0.99, 9.047], [8.905, 9.095, 1.633], [6.119, 4.491, 1.72], [0.591, 5.782, 1.966], [7.285, 0.176, 9.83], [1.989, 7.36, 5.302], [1.408, 0.321, 0.969], [8.283, 2.104, 8.268], [3.649, 5.592, 5.877], [5.753, 0.198, 5.724], [2.737, 5.079, 2.978], [9.586, 6.56, 9.132], [5.018, 6.515, 4.2], [0.29, 4.384, 4.485], [1.593, 8.144, 0.651], [9.442, 6.412, 5.736], [4.342, 8.602, 6.623], [0.022, 0.65, 3.549], [5.645, 3.999, 7.207], [6.958, 2.709, 0.064], [8.258, 9.625, 4.315], [6.962, 7.646, 8.388], [8.632, 3.963, 6.234], [0.054, 9.423, 5.762], [6.646, 6.315, 6.177], [2.995, 3.194, 7.788], [8.836, 1.406, 5.811], [5.812, 1.852, 2.905], [4.143, 6.087, 8.309], [1.016, 2.881, 2.05], [7.412, 7.549, 3.344], [10.193, 8.019, 3.546], [6.016, 3.633, 4.795], [10.13, 9.61, 9.059], [1.663, 5.39, 9.987], [4.737, 0.814, 0.797], [3.149, 0.748, 6.543], [4.772, 8.85, 9.679], [6.72, 7.401, 0.599], [6.473, 5.194, 9.495], [0.818, 1.913, 7.061], [9.353, 1.618, 0.446], [5.202, 0.684, 8.09], [4.485, 3.62, 10.012], [2.319, 8.482, 8.283], [2.937, 7.601, 2.822], [10.04, 4.183, 8.353]], "Si": [[4.866, 0.606, 2.474], [0.492, 5.51, 8.847], [8.674, 8.519, 3.094], [9.203, 4.939, 4.997], [6.003, 4.0, 0.16], [2.32, 1.77, 7.547], [4.536, 10.251, 6.776], [8.071, 1.64, 9.835], [9.512, 0.217, 4.946]], "Ta": [[2.201, 6.421, 1.266], [1.486, 9.594, 9.602], [5.506, 7.145, 9.502], [2.9, 7.066, 7.082], [6.939, 3.454, 3.119]], "Y": [[2.746, 2.035, 0.855], [7.941, 5.6, 7.769], [1.649, 9.485, 2.767], [8.496, 8.407, 9.977], [6.363, 8.269, 5.187], [6.717, 2.119, 6.449], [5.38, 7.398, 2.281]]}}, "run_times": ["a learned potential's quench at 7 K/ps in LAMMPS, 4 melts to a run, 4 runs (399 to 402 atoms): 3,756 to 4,264 s each on 4 vCPUs (AMD EPYC).", "a learned potential's quench of 6 small cells in LAMMPS (79 atoms): 218 s on 4 vCPUs (AMD EPYC).", "r²SCAN relaxation, 6 runs (79 to 82 atoms): 21 to 111 s each on 16 vCPUs (AMD EPYC).", "r²SCAN single point, 6 runs (79 to 82 atoms): 6 to 21 s each on 16 vCPUs (AMD EPYC, Intel Xeon).", "HSE06 single point, 6 runs (79 to 82 atoms): 14 to 59 s each on 16 vCPUs (AMD EPYC, Intel Xeon)."]}